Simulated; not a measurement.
{"material": "Fd-3m Ge(111) on I4₁/amd LuPO₄(100)", "family": "junctions of semiconductors and insulators", "design": {"substrate": "LuPO4", "film": "Ge", "fit": 1}, "method": "One abrupt interface between two stoichiometric slabs in vacuum, at 0 K, with the film strained to the substrate. Indices are on the axes of each space group's standard setting. Each crystal was relaxed beforehand in r²SCAN+rVV10 in VASP. The learned potential PET-MAD ranked its faces and endings, and with D3 chose the arrangement, and but for magnetic metals and some other magnets set the film's thinning and inner displacements and each slab's far face, which DFT holds as they are. r²SCAN+rVV10 in our DFT code (PAW, 480 eV, dipole correction) relaxed up to 6 Å on each side of the interface, and the same atoms of each slab alone, for up to three pairs of endings. The values are those of the pair with the highest work of separation less the cost of its two cuts, which is the potential's less what the bare slabs gain in DFT. Band edges are those of the unstrained bulk crystals in HSE06, plus any spin–orbit shift from r²SCAN in VASP, lined up by the atoms' potentials in each slab's middle, and followed to the interface along any field there.", "check_against_measurements": {"summary": "The valence offsets were compared with published measurements on 103 pairs, whatever face was measured, and the conduction offsets on 40, many of them derived from measured gaps. They were 0.91 and 0.93 eV off (root mean square). Half of the valence offsets were within 0.38 eV, but 19 missed by over 1 eV, and the worst by 3.9 eV. Sorted afterwards, those with a face that is said to be made neutral by a partly filled plane, or with a warning of a field, did no better than predicting no change, and those with a gap of over 6 eV were about 1.2 eV off. The work and the dipole are unchecked. About a fifth of the library was added after this comparison: most of its magnets, ordered alloys and semimetals, every crystal of over 24 atoms, and those with Pr, Nd or a noble gas.", "properties": {"valence offset": {"bar": "missed, with a mean error in a change of 0.92 eV, against a bar of 0.35 and 1.76 for predicting no change", "least_change_taken_as_resolved": "0.95 eV"}, "conduction offset": {"bar": "missed, with a mean error in a change of 0.70 eV, against a bar of 0.35 and 1.42 for predicting no change", "least_change_taken_as_resolved": "0.95 eV"}}}, "known_limit": "Where our DFT code holds a lanthanide's 4f shell in the core, it uses pslibrary's PAW files with an added f projector. That projector was set by agreement with VASP, so a repeat in VASP isn't wholly independent. Our DFT code often warns that a k-mesh, which is shifted off Γ, lacks the crystal's symmetry. For 107 bulk crystals with that warning, the HSE06 gaps were within 0.1 eV of VASP's. Its effect on the slabs is untested.", "warnings": ["The 4f electrons of Lu are held in the core, as for a trivalent atom, by pslibrary's PAW files with an added f projector that was set by agreement with VASP.", "Nothing tests how far the two crystals would react in time, or whether this interface could be grown. Other faces, endings or oxygen contents can give very different values."], "caution": "Some of these results are doubtful; see the notes after them.", "substrate": {"formula": "LuPO4", "space_group": "I4_1/amd", "lattice_lengths_A": [6.708, 6.708, 5.913], "face": "(100)", "cells_in_the_ending": 1, "outer_planes_before_relaxing": "O₂, Lu₂P₂O₄ at 1.2 Å, O₂ at 2.4 Å", "on_the_relaxed_bare_face": "each element's outermost atom lies at a depth of 0.0 Å for O, 1.1 Å for P and 1.2 Å for Lu", "hse06_gap_eV": 8.29, "r2scan_rvv10_gap_without_spin_orbit_coupling_eV": 7.06, "spin_orbit_coupling_included": true, "bare_ionisation_energy_eV": 8.93, "bare_electron_affinity_eV": 0.64}, "film": {"formula": "Ge", "space_group": "Fd-3m", "lattice_lengths_A": [5.658, 5.658, 5.658], "face": "(111)", "cells_in_the_ending": 1, "outer_planes_before_relaxing": "Ge, Ge at 0.8 Å", "note": "The lattice lengths are the unstrained crystal's, and the bare levels the strained film's.", "hse06_gap_eV": 0.67, "r2scan_rvv10_gap_without_spin_orbit_coupling_eV": 0.44, "spin_orbit_coupling_included": true, "bare_ionisation_energy_eV": 5.31, "bare_electron_affinity_eV": 4.64}, "fit": "6 cells of Ge(111) on 2 of LuPO₄(100), with [1-21] along [010], in 79.3 Å² and 234 atoms; the film is strained by −1.5% and −3.2% in the plane and +1.4% along its normal", "values": {"valence_offset_eV": 4.06, "conduction_offset_eV": -3.56, "work_of_separation_J_per_m2": 0.77, "shortest_distance_across_A": 2.04, "interface_dipole_eV": 0.44, "alignment": "straddling (type I), with the lower conduction edge in Ge and the higher valence edge in Ge"}, "standard_errors": {}, "definitions": {"valence_offset_eV": "The film's valence edge less the substrate's.", "conduction_offset_eV": "The film's conduction edge less the substrate's.", "work_of_separation_J_per_m2": "The energy to part the interface into two relaxed slabs, with the film still strained.", "shortest_distance_across_A": "The shortest distance between an atom of the substrate and one of the film.", "interface_dipole_eV": "How far joining raises the film's levels against the substrate's, from where a common vacuum level puts them."}, "search": ["the learned potential PET-MAD, with D3's dispersion, relaxed 32 placings, and has a work of separation of 0.72 J/m² for this one", "LuPO₄ ends, before relaxing and in one cell of its face, in O₂, Lu₂P₂O₄ at 1.2 Å, O₂ at 2.4 Å", "Ge ends, before relaxing and in one cell of its face, in Ge, Ge at 0.8 Å", "the far face of Ge, away from the interface, is capped with hydrogen, which the count of atoms includes"], "other_endings": [], "bonding": "shortest distance across 2.04 Å (Ge–O, the film's atom first); contacts within 1.17 times their covalent radii and 0.7 Å of both atoms' shortest: Ge–O 2.5 per nm² at 2.04 Å, Ge–Lu 5.0 per nm² at 2.98–3.34 Å", "structure": {"cell_A": [[0.0, 6.708, 0.0], [-11.825, 0.0, 0.0], [0.0, 0.0, 57.6]], "symbols": "O O Lu Lu P P O O O O O O O O Lu Lu P P O O O O O O O O Lu Lu P P O O O O O O O O Lu Lu P P O O O O O O O O Lu Lu P P O O O O O O O O Lu Lu P P O O O O O O O O Lu Lu P P O O O O O O O O Lu Lu P P O O O O O O O O Lu Lu P P O O O O O O O O Lu Lu P P O O O O O O O O Lu Lu P P O O O O O O O O Lu Lu P P O O O O O O Ge Ge Ge Ge Ge Ge Ge Ge Ge Ge Ge Ge Ge Ge H Ge Ge Ge Ge Ge Ge Ge Ge Ge Ge Ge Ge Ge Ge H Ge Ge Ge Ge Ge Ge Ge Ge Ge Ge Ge Ge Ge Ge H Ge Ge Ge Ge Ge Ge Ge Ge Ge Ge Ge Ge Ge Ge H Ge Ge Ge Ge Ge Ge Ge Ge Ge Ge Ge Ge Ge Ge H Ge Ge Ge Ge Ge Ge Ge Ge Ge Ge Ge Ge Ge Ge H", "substrate_atoms": 144, "positions_from_the_learned_potential_A": [[-1.01, 3.35, 7.07], [-0.47, 0.0, 7.07], [-4.51, 0.0, 8.33], [-2.88, 3.36, 8.33], [-5.91, 3.35, 8.18], [-1.48, 6.71, 8.18], [-4.9, 2.18, 8.18], [-2.49, 1.18, 8.18], [-4.9, 4.53, 8.17], [-2.49, 5.53, 8.18], [-0.6, 6.71, 9.48], [-0.88, 3.35, 9.48], [-3.94, 6.71, 10.46], [-3.46, 3.36, 10.46], [-1.45, 3.36, 11.64], [-5.94, 0.0, 11.64], [-2.97, 6.71, 11.66], [-4.42, 3.35, 11.66], [-2.01, 5.51, 11.66], [-5.38, 4.55, 11.66], [-2.01, 1.2, 11.66], [-5.38, 2.16, 11.66], [-3.47, 3.35, 12.87], [-3.92, 6.71, 12.87], [-0.96, 3.35, 13.83], [-0.52, 6.71, 13.83], [-4.43, 6.71, 15.02], [-2.96, 3.35, 15.02], [-5.91, 3.35, 15.02], [-1.48, 6.71, 15.02], [-4.95, 2.16, 15.02], [-2.44, 1.2, 15.02], [-4.95, 4.55, 15.02], [-2.44, 5.51, 15.02], [-0.52, 6.71, 16.22], [-0.96, 3.35, 16.22], [-3.92, 0.0, 17.18], [-3.47, 3.35, 17.18], [-1.48, 3.35, 18.38], [-5.91, 6.71, 18.38], [-2.96, 6.71, 18.38], [-4.43, 3.35, 18.38], [-1.99, 5.51, 18.38], [-5.4, 4.55, 18.38], [-1.99, 1.2, 18.38], [-5.4, 2.16, 18.38], [-3.47, 3.35, 19.57], [-3.92, 6.71, 19.57], [-0.96, 3.35, 20.54], [-0.52, 6.71, 20.54], [-4.43, 0.0, 21.72], [-2.97, 3.36, 21.76], [-5.92, 3.36, 21.75], [-1.46, 6.71, 21.74], [-4.96, 2.16, 21.76], [-2.42, 1.19, 21.75], [-4.96, 4.55, 21.75], [-2.42, 5.51, 21.75], [-0.49, 6.7, 22.93], [-0.99, 3.35, 22.93], [-3.91, 6.7, 23.85], [-3.5, 3.35, 24.04], [-1.46, 3.36, 25.11], [-5.83, 0.0, 25.15], [-2.93, 0.02, 25.04], [-4.46, 3.34, 25.23], [-1.98, 5.51, 25.03], [-5.4, 4.54, 25.26], [-1.95, 1.2, 24.97], [-5.44, 2.17, 25.21], [-3.48, 3.29, 26.46], [-3.84, 0.09, 26.24], [-6.93, 3.35, 7.07], [-6.38, 0.0, 7.07], [-10.43, 0.0, 8.33], [-8.79, 3.36, 8.33], [-11.82, 3.35, 8.18], [-7.4, 6.71, 8.18], [-10.81, 2.18, 8.18], [-8.41, 1.18, 8.18], [-10.81, 4.53, 8.17], [-8.41, 5.53, 8.18], [-6.51, 6.71, 9.48], [-6.79, 3.35, 9.48], [-9.85, 6.71, 10.46], [-9.37, 3.36, 10.46], [-7.37, 3.36, 11.64], [-0.02, 0.0, 11.64], [-8.88, 6.71, 11.66], [-10.33, 3.35, 11.66], [-7.93, 5.51, 11.66], [-11.29, 4.55, 11.66], [-7.93, 1.2, 11.66], [-11.29, 2.16, 11.66], [-9.38, 3.35, 12.87], [-9.83, 6.71, 12.87], [-6.88, 3.35, 13.83], [-6.43, 6.71, 13.83], [-10.35, 6.71, 15.02], [-8.87, 3.35, 15.02], [0.0, 3.35, 15.02], [-7.39, 6.71, 15.02], [-10.86, 2.16, 15.02], [-8.35, 1.2, 15.02], [-10.86, 4.55, 15.02], [-8.35, 5.51, 15.02], [-6.43, 6.71, 16.22], [-6.88, 3.35, 16.22], [-9.83, 0.0, 17.18], [-9.38, 3.35, 17.18], [-7.39, 3.35, 18.38], [0.0, 6.71, 18.38], [-8.87, 6.71, 18.38], [-10.35, 3.35, 18.38], [-7.91, 5.51, 18.38], [-11.31, 4.55, 18.38], [-7.91, 1.2, 18.38], [-11.31, 2.16, 18.38], [-9.38, 3.35, 19.57], [-9.83, 6.71, 19.57], [-6.88, 3.35, 20.54], [-6.43, 6.71, 20.54], [-10.33, 0.0, 21.76], [-8.87, 3.36, 21.72], [-0.01, 3.35, 21.74], [-7.38, 0.0, 21.75], [-10.88, 2.16, 21.75], [-8.35, 1.19, 21.76], [-10.88, 4.55, 21.75], [-8.35, 5.52, 21.76], [-6.43, 0.01, 22.96], [-6.87, 3.36, 22.96], [-9.8, 6.7, 24.04], [-9.39, 3.35, 23.85], [-7.47, 3.36, 25.15], [-0.02, 0.01, 25.11], [-8.84, 6.7, 25.23], [-10.37, 3.38, 25.04], [-7.86, 5.52, 25.22], [-11.36, 4.56, 24.98], [-7.9, 1.19, 25.26], [-11.32, 2.16, 25.03], [-9.46, 3.44, 26.24], [-9.82, 6.64, 26.46], [-9.59, 2.21, 48.99], [-7.62, 3.31, 48.16], [-7.62, 3.31, 45.72], [-7.62, 1.06, 44.86], [-7.63, 1.06, 42.41], [-9.6, 2.16, 41.55], [-9.6, 2.17, 39.1], [-7.63, 3.28, 38.23], [-7.63, 3.29, 35.79], [-7.63, 1.04, 34.92], [-7.64, 1.06, 32.46], [-9.61, 2.14, 31.51], [-9.63, 2.3, 29.03], [-7.55, 3.28, 28.15], [-9.58, 2.21, 50.53], [-1.7, 2.21, 48.99], [-11.56, 3.31, 48.16], [-11.56, 3.31, 45.72], [-11.57, 1.06, 44.86], [-11.57, 1.06, 42.41], [-1.72, 2.16, 41.55], [-1.72, 2.17, 39.1], [-11.57, 3.28, 38.23], [-11.57, 3.29, 35.79], [-11.57, 1.04, 34.92], [-11.57, 1.05, 32.47], [-1.74, 2.14, 31.63], [-1.66, 2.1, 29.2], [-11.7, 3.29, 28.1], [-1.7, 2.21, 50.53], [-11.56, 5.56, 48.99], [-9.59, 6.66, 48.16], [-9.59, 6.66, 45.72], [-9.59, 4.41, 44.86], [-9.6, 4.41, 42.41], [-11.57, 5.52, 41.55], [-11.57, 5.53, 39.1], [-9.6, 6.63, 38.23], [-9.6, 6.65, 35.79], [-9.6, 4.4, 34.92], [-9.6, 4.36, 32.49], [-11.55, 5.5, 31.63], [-11.62, 5.45, 29.2], [-9.6, 6.63, 28.47], [-11.55, 5.57, 50.53], [-5.65, 2.21, 48.99], [-3.67, 3.31, 48.16], [-3.68, 3.31, 45.72], [-3.68, 1.06, 44.86], [-3.69, 1.06, 42.41], [-5.66, 2.16, 41.55], [-5.66, 2.17, 39.1], [-3.69, 3.28, 38.23], [-3.69, 3.29, 35.79], [-3.69, 1.04, 34.92], [-3.69, 1.01, 32.49], [-5.64, 2.15, 31.62], [-5.71, 2.11, 29.19], [-3.68, 3.28, 28.47], [-5.64, 2.21, 50.53], [-3.67, 5.56, 48.99], [-1.7, 6.66, 48.16], [-1.71, 6.66, 45.72], [-1.71, 4.41, 44.86], [-1.72, 4.41, 42.41], [-3.69, 5.52, 41.55], [-3.69, 5.53, 39.1], [-1.72, 6.63, 38.23], [-1.72, 6.65, 35.79], [-1.72, 4.4, 34.92], [-1.72, 4.41, 32.47], [-3.67, 5.5, 31.51], [-3.66, 5.66, 29.03], [-1.58, 6.65, 28.09], [-3.67, 5.57, 50.53], [-7.62, 5.56, 48.99], [-5.65, 6.66, 48.16], [-5.65, 6.66, 45.72], [-5.65, 4.41, 44.86], [-5.66, 4.41, 42.41], [-7.63, 5.52, 41.55], [-7.63, 5.53, 39.1], [-5.66, 6.63, 38.23], [-5.66, 6.65, 35.79], [-5.66, 4.4, 34.92], [-5.65, 4.42, 32.46], [-7.65, 5.51, 31.62], [-7.57, 5.46, 29.19], [-5.74, 6.63, 28.15], [-7.61, 5.57, 50.53]], "relaxed_positions_A": [[-1.01, 3.35, 7.07], [-0.47, 0.0, 7.07], [-4.51, 0.0, 8.33], [-2.88, 3.36, 8.33], [-5.91, 3.35, 8.18], [-1.48, 6.71, 8.18], [-4.9, 2.18, 8.18], [-2.49, 1.18, 8.18], [-4.9, 4.53, 8.17], [-2.49, 5.53, 8.18], [-0.6, 6.71, 9.48], [-0.88, 3.35, 9.48], [-3.94, 6.71, 10.46], [-3.46, 3.36, 10.46], [-1.45, 3.36, 11.64], [-5.94, 0.0, 11.64], [-2.97, 6.71, 11.66], [-4.42, 3.35, 11.66], [-2.01, 5.51, 11.66], [-5.38, 4.55, 11.66], [-2.01, 1.2, 11.66], [-5.38, 2.16, 11.66], [-3.47, 3.35, 12.87], [-3.92, 6.71, 12.87], [-0.96, 3.35, 13.83], [-0.52, 6.71, 13.83], [-4.43, 6.71, 15.02], [-2.96, 3.35, 15.02], [-5.91, 3.35, 15.02], [-1.48, 6.71, 15.02], [-4.95, 2.16, 15.02], [-2.44, 1.2, 15.02], [-4.95, 4.55, 15.02], [-2.44, 5.51, 15.02], [-0.52, 6.71, 16.22], [-0.96, 3.35, 16.22], [-3.92, 0.0, 17.18], [-3.47, 3.35, 17.18], [-1.48, 3.35, 18.38], [-5.91, 6.71, 18.38], [-2.96, 6.71, 18.38], [-4.43, 3.35, 18.38], [-1.99, 5.51, 18.38], [-5.4, 4.55, 18.38], [-1.99, 1.2, 18.38], [-5.4, 2.16, 18.38], [-3.47, 3.35, 19.57], [-3.92, 6.71, 19.57], [-0.96, 3.35, 20.54], [-0.52, 6.71, 20.54], [-4.44, -0.0, 21.72], [-2.97, 3.35, 21.75], [-5.92, 3.36, 21.75], [-1.47, 6.71, 21.74], [-4.94, 2.16, 21.74], [-2.44, 1.2, 21.74], [-4.94, 4.55, 21.74], [-2.44, 5.51, 21.74], [-0.48, 6.7, 22.92], [-1.0, 3.35, 22.92], [-3.92, 6.7, 23.81], [-3.5, 3.35, 24.0], [-1.47, 3.35, 25.07], [-5.82, 0.01, 25.13], [-2.93, 0.02, 25.0], [-4.46, 3.34, 25.2], [-1.97, 5.51, 24.99], [-5.42, 4.55, 25.23], [-1.93, 1.2, 24.94], [-5.45, 2.17, 25.19], [-3.47, 3.3, 26.41], [-3.85, 0.08, 26.19], [-6.93, 3.35, 7.07], [-6.38, 0.0, 7.07], [-10.43, 0.0, 8.33], [-8.79, 3.36, 8.33], [-11.82, 3.35, 8.18], [-7.4, 6.71, 8.18], [-10.81, 2.18, 8.18], [-8.41, 1.18, 8.18], [-10.81, 4.53, 8.17], [-8.41, 5.53, 8.18], [-6.51, 6.71, 9.48], [-6.79, 3.35, 9.48], [-9.85, 6.71, 10.46], [-9.37, 3.36, 10.46], [-7.37, 3.36, 11.64], [-0.02, 0.0, 11.64], [-8.88, 6.71, 11.66], [-10.33, 3.35, 11.66], [-7.93, 5.51, 11.66], [-11.29, 4.55, 11.66], [-7.93, 1.2, 11.66], [-11.29, 2.16, 11.66], [-9.38, 3.35, 12.87], [-9.83, 6.71, 12.87], [-6.88, 3.35, 13.83], [-6.43, 6.71, 13.83], [-10.35, 6.71, 15.02], [-8.87, 3.35, 15.02], [0.0, 3.35, 15.02], [-7.39, 6.71, 15.02], [-10.86, 2.16, 15.02], [-8.35, 1.2, 15.02], [-10.86, 4.55, 15.02], [-8.35, 5.51, 15.02], [-6.43, 6.71, 16.22], [-6.88, 3.35, 16.22], [-9.83, 0.0, 17.18], [-9.38, 3.35, 17.18], [-7.39, 3.35, 18.38], [0.0, 6.71, 18.38], [-8.87, 6.71, 18.38], [-10.35, 3.35, 18.38], [-7.91, 5.51, 18.38], [-11.31, 4.55, 18.38], [-7.91, 1.2, 18.38], [-11.31, 2.16, 18.38], [-9.38, 3.35, 19.57], [-9.83, 6.71, 19.57], [-6.88, 3.35, 20.54], [-6.43, 6.71, 20.54], [-10.34, -0.0, 21.75], [-8.86, 3.35, 21.72], [-0.01, 3.35, 21.74], [-7.39, 0.0, 21.75], [-10.87, 2.15, 21.73], [-8.36, 1.19, 21.74], [-10.87, 4.55, 21.74], [-8.36, 5.51, 21.74], [-6.43, 0.0, 22.95], [-6.87, 3.36, 22.95], [-9.8, 6.71, 24.0], [-9.38, 3.35, 23.82], [-7.48, 3.36, 25.13], [-0.01, -0.0, 25.07], [-8.84, 6.7, 25.2], [-10.37, 3.37, 25.0], [-7.85, 5.53, 25.19], [-11.37, 4.56, 24.94], [-7.88, 1.19, 25.23], [-11.34, 2.16, 24.99], [-9.45, 3.43, 26.19], [-9.83, 6.66, 26.41], [-9.59, 2.22, 48.94], [-7.62, 3.32, 48.12], [-7.62, 3.32, 45.67], [-7.62, 1.07, 44.81], [-7.63, 1.07, 42.36], [-9.6, 2.17, 41.5], [-9.6, 2.19, 39.05], [-7.63, 3.29, 38.19], [-7.63, 3.3, 35.74], [-7.63, 1.06, 34.88], [-7.65, 1.07, 32.42], [-9.62, 2.16, 31.46], [-9.65, 2.33, 28.98], [-7.54, 3.28, 28.11], [-9.58, 2.22, 50.48], [-1.7, 2.22, 48.94], [-11.56, 3.32, 48.12], [-11.57, 3.32, 45.67], [-11.57, 1.07, 44.81], [-11.57, 1.07, 42.36], [-1.72, 2.17, 41.5], [-1.72, 2.19, 39.05], [-11.57, 3.29, 38.19], [-11.57, 3.3, 35.74], [-11.57, 1.06, 34.88], [-11.56, 1.06, 32.43], [-1.74, 2.15, 31.61], [-1.67, 2.09, 29.19], [-11.74, 3.31, 28.03], [-1.7, 2.22, 50.48], [-11.56, 5.57, 48.94], [-9.59, 6.68, 48.12], [-9.59, 6.67, 45.67], [-9.6, 4.42, 44.81], [-9.6, 4.42, 42.36], [-11.57, 5.53, 41.5], [-11.57, 5.54, 39.05], [-9.6, 6.65, 38.19], [-9.6, 6.66, 35.74], [-9.6, 4.41, 34.88], [-9.6, 4.37, 32.45], [-11.55, 5.5, 31.61], [-11.63, 5.45, 29.2], [-9.62, 6.64, 28.44], [-11.55, 5.58, 50.48], [-5.65, 2.22, 48.94], [-3.68, 3.32, 48.12], [-3.68, 3.32, 45.67], [-3.68, 1.07, 44.81], [-3.69, 1.07, 42.36], [-5.66, 2.17, 41.5], [-5.66, 2.19, 39.05], [-3.69, 3.29, 38.19], [-3.69, 3.3, 35.74], [-3.69, 1.06, 34.88], [-3.69, 1.02, 32.45], [-5.64, 2.16, 31.6], [-5.72, 2.11, 29.17], [-3.68, 3.28, 28.44], [-5.64, 2.22, 50.48], [-3.68, 5.57, 48.94], [-1.71, 6.68, 48.12], [-1.71, 6.67, 45.67], [-1.71, 4.42, 44.81], [-1.72, 4.42, 42.36], [-3.69, 5.53, 41.5], [-3.69, 5.54, 39.05], [-1.72, 6.65, 38.19], [-1.72, 6.66, 35.74], [-1.72, 4.41, 34.88], [-1.73, 4.42, 32.43], [-3.67, 5.51, 31.46], [-3.64, 5.68, 28.97], [-1.55, 6.66, 28.03], [-3.67, 5.58, 50.48], [-7.62, 5.57, 48.94], [-5.65, 6.68, 48.12], [-5.65, 6.67, 45.67], [-5.65, 4.42, 44.81], [-5.66, 4.42, 42.36], [-7.63, 5.53, 41.5], [-7.63, 5.54, 39.05], [-5.66, 6.65, 38.19], [-5.66, 6.66, 35.74], [-5.66, 4.41, 34.88], [-5.64, 4.43, 32.42], [-7.65, 5.51, 31.6], [-7.58, 5.46, 29.17], [-5.76, 6.63, 28.11], [-7.61, 5.58, 50.48]], "largest_force_eV_per_A": 0.063}, "notes_on_the_results": {"warnings": ["The slab of Ge carries a field, by which its levels are put 0.25 eV higher at the interface than in its middle. The values are less sure for that.", "Alone, the slab of Ge has states deep in its gap, as a face that isn't fully reconstructed does. Its bare levels, the dipole and the work may therefore be far from a real surface's, and so may the line-up where the crystals hardly bond.", "The joined cell has next to no gap in r²SCAN, so the offsets depend on how the states there are filled."]}, "run_times": ["structure search with the learned potential PET-MAD and D3 (234 atoms): 851 s on 16 vCPUs (AMD EPYC).", "r²SCAN+rVV10 potentials and edges of a bulk crystal in our DFT code (12 atoms): 5 s on 16 vCPUs (AMD EPYC).", "HSE06 band edges of a bulk crystal in our DFT code (12 atoms): 121 s on 16 vCPUs (Intel Xeon).", "r²SCAN+rVV10 potentials and edges of a bulk crystal in our DFT code (2 atoms): 3 s on 16 vCPUs (AMD EPYC).", "HSE06 band edges of a bulk crystal in our DFT code (2 atoms): 4 s on 16 vCPUs (AMD EPYC).", "r²SCAN+rVV10 relaxation of a slab in our DFT code, 3 runs (144 to 234 atoms): 621 to 15,385 s each on 16 vCPUs (AMD EPYC, Intel Xeon).", "r²SCAN+rVV10 single point of a slab in our DFT code, 2 runs (144 to 234 atoms): 159 to 5,549 s each on 16 vCPUs (AMD EPYC, Intel Xeon).", "r²SCAN+rVV10 relaxation of a slab in our DFT code (90 atoms): 154 s on 16 vCPUs (Intel Xeon).", "r²SCAN+rVV10 single point of a slab in our DFT code (90 atoms): 99 s on 16 vCPUs (Intel Xeon)."]}